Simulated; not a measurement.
{"material": "Fd-3m ZnGa₂O₄(110) on Fddd Ag₂SeO₄(011)", "family": "junctions of semiconductors and insulators", "design": {"substrate": "Ag2SeO4", "film": "ZnGa2O4", "fit": 1}, "method": "One abrupt interface between two stoichiometric slabs in vacuum, at 0 K, with the film strained to the substrate. Indices are on the axes of each space group's standard setting. Each crystal was relaxed beforehand in r²SCAN+rVV10 in VASP. The learned potential PET-MAD ranked its faces and endings, and with D3 chose the arrangement, and but for magnetic metals and some other magnets set the film's thinning and inner displacements and each slab's far face, which DFT holds as they are. r²SCAN+rVV10 in our DFT code (PAW, 480 eV, dipole correction) relaxed up to 6 Å on each side of the interface, and the same atoms of each slab alone, for up to three pairs of endings. The values are those of the pair with the highest work of separation less the cost of its two cuts, which is the potential's less what the bare slabs gain in DFT. Band edges are those of the unstrained bulk crystals in HSE06, plus any spin–orbit shift from r²SCAN in VASP, lined up by the atoms' potentials in each slab's middle, and followed to the interface along any field there.", "check_against_measurements": {"summary": "The valence offsets were compared with published measurements on 103 pairs, whatever face was measured, and the conduction offsets on 40, many of them derived from measured gaps. They were 0.91 and 0.93 eV off (root mean square). Half of the valence offsets were within 0.38 eV, but 19 missed by over 1 eV, and the worst by 3.9 eV. Sorted afterwards, those with a face that is said to be made neutral by a partly filled plane, or with a warning of a field, did no better than predicting no change, and those with a gap of over 6 eV were about 1.2 eV off. The work and the dipole are unchecked. About a fifth of the library was added after this comparison: most of its magnets, ordered alloys and semimetals, every crystal of over 24 atoms, and those with Pr, Nd or a noble gas.", "properties": {"valence offset": {"bar": "missed, with a mean error in a change of 0.92 eV, against a bar of 0.35 and 1.76 for predicting no change", "least_change_taken_as_resolved": "0.95 eV"}, "conduction offset": {"bar": "missed, with a mean error in a change of 0.70 eV, against a bar of 0.35 and 1.42 for predicting no change", "least_change_taken_as_resolved": "0.95 eV"}}}, "known_limit": "Our DFT code often warns that a k-mesh, which is shifted off Γ, lacks the crystal's symmetry. For 107 bulk crystals with that warning, the HSE06 gaps were within 0.1 eV of VASP's. Its effect on the slabs is untested.", "warnings": ["Nothing tests how far the two crystals would react in time, or whether this interface could be grown. Other faces, endings or oxygen contents can give very different values."], "caution": "Some of these results are doubtful; see the notes after them.", "substrate": {"formula": "Ag2SeO4", "space_group": "Fddd", "lattice_lengths_A": [5.957, 10.39, 12.924], "face": "(011)", "cells_in_the_ending": 1, "outer_planes_before_relaxing": "Ag₂O₂, Se₂O₂ at 1.4 Å, O₂ at 1.7 Å, Ag₂O₂ at 2.9 Å", "on_the_relaxed_bare_face": "each element's outermost atom lies at a depth of 0.0 Å for O, 0.5 Å for Ag and 1.3 Å for Se", "hse06_gap_eV": 2.03, "r2scan_rvv10_gap_without_spin_orbit_coupling_eV": 0.72, "spin_orbit_coupling_included": true, "bare_ionisation_energy_eV": 7.1, "bare_electron_affinity_eV": 5.06}, "film": {"formula": "ZnGa2O4", "space_group": "Fd-3m", "lattice_lengths_A": [8.322, 8.322, 8.322], "face": "(110)", "cells_in_the_ending": 1, "outer_planes_before_relaxing": "GaO₂, Zn₂Ga₂O₄ at 1.6 Å, Ga₂O₄ at 3.1 Å (the cut goes through a plane of Ga₂O₄, and leaves it partly filled, with GaO₂)", "on_the_relaxed_bare_face": "each element's outermost atom lies at a depth of 0.0 Å for O, 0.4 Å for Ga and 1.4 Å for Zn", "note": "The lattice lengths are the unstrained crystal's, and the bare levels the strained film's.", "hse06_gap_eV": 4.42, "r2scan_rvv10_gap_without_spin_orbit_coupling_eV": 3.2, "spin_orbit_coupling_included": true, "bare_ionisation_energy_eV": 8.64, "bare_electron_affinity_eV": 4.22}, "fit": "1 cell of ZnGa₂O₄(110) on 1 of Ag₂SeO₄(011), with [1-10] along [100], in 49.4 Å² and 182 atoms; the film is strained by +1.2% and −0.4% in the plane and −0.1% along its normal", "values": {"valence_offset_eV": -0.46, "conduction_offset_eV": 1.93, "work_of_separation_J_per_m2": 1.18, "shortest_distance_across_A": 1.99, "interface_dipole_eV": 1.09, "alignment": "straddling (type I), with the lower conduction edge in Ag₂SeO₄ and the higher valence edge in Ag₂SeO₄"}, "standard_errors": {}, "definitions": {"valence_offset_eV": "The film's valence edge less the substrate's.", "conduction_offset_eV": "The film's conduction edge less the substrate's.", "work_of_separation_J_per_m2": "The energy to part the interface into two relaxed slabs, with the film still strained.", "shortest_distance_across_A": "The shortest distance between an atom of the substrate and one of the film.", "interface_dipole_eV": "How far joining raises the film's levels against the substrate's, from where a common vacuum level puts them."}, "search": ["the learned potential PET-MAD, with D3's dispersion, relaxed 32 placings, and has a work of separation of 1.18 J/m² for this one", "Ag₂SeO₄ ends, before relaxing and in one cell of its face, in Ag₂O₂, Se₂O₂ at 1.4 Å, O₂ at 1.7 Å, Ag₂O₂ at 2.9 Å", "ZnGa₂O₄ ends, before relaxing and in one cell of its face, in GaO₂, Zn₂Ga₂O₄ at 1.6 Å, Ga₂O₄ at 3.1 Å (the cut goes through a plane of Ga₂O₄, and leaves it partly filled, with GaO₂)"], "other_endings": [], "bonding": "shortest distance across 1.99 Å (Ga–O, the film's atom first); contacts within 1.17 times their covalent radii and 0.7 Å of both atoms' shortest: Ga–O 2.0 per nm² at 1.99 Å, O–Se 2.0 per nm² at 2.00 Å, Zn–O 2.0 per nm² at 2.06 Å, O–Ag 4.0 per nm² at 2.16–2.34 Å, Ga–Ag 2.0 per nm² at 2.68 Å, Zn–Ag 2.0 per nm² at 2.85 Å", "structure": {"cell_A": [[5.957, 0.0, 0.0], [0.0, 8.291, 0.0], [0.0, 0.0, 57.6]], "symbols": "Ag Ag O O O O Se Se O O O O Ag Ag Ag Ag O O O O Se Se O O O O Ag Ag Ag Ag O O O O Se Se O O O O Ag Ag Ag Ag O O O O Se Se O O O O Ag Ag Ag Ag O O O O Se Se O O O O Ag Ag Ag Ag O O O O Se Se O O O O Ag Ag O Ga O Zn Zn Ga Ga O O O O O O Ga Ga O O Zn Zn Ga Ga O O O O O O Ga Ga O O Zn Zn Ga Ga O O O O O O Ga Ga O O Zn Zn Ga Ga O O O O O O Ga Ga O O Zn Zn Ga Ga O O O O O O Ga Ga O O Zn Zn Ga Ga O O O O O O Ga Ga O O Zn Zn Ga Ga O O O O O Ga O", "substrate_atoms": 84, "positions_from_the_learned_potential_A": [[4.48, 4.5, 7.2], [2.94, 0.35, 7.19], [0.47, 3.71, 6.68], [0.99, 7.86, 6.68], [4.94, 1.06, 7.75], [2.48, 5.21, 7.74], [1.5, 3.87, 7.95], [5.93, 8.02, 7.96], [2.47, 2.54, 8.11], [4.96, 6.69, 8.13], [0.83, 8.18, 9.38], [0.65, 4.03, 9.38], [2.88, 6.81, 9.48], [4.54, 2.66, 9.48], [1.51, 1.82, 10.54], [5.94, 5.96, 10.54], [3.53, 0.47, 10.69], [3.92, 4.62, 10.69], [2.04, 6.1, 11.88], [5.4, 1.95, 11.88], [4.47, 0.58, 12.05], [2.98, 4.73, 12.05], [5.4, 7.51, 12.23], [2.04, 3.36, 12.23], [3.91, 4.85, 13.43], [3.53, 0.71, 13.43], [5.96, 3.54, 13.53], [1.49, 7.69, 13.53], [4.47, 6.81, 14.63], [2.98, 2.66, 14.63], [0.55, 5.5, 14.73], [0.94, 1.35, 14.73], [5.02, 2.84, 15.93], [2.43, 6.99, 15.93], [1.49, 5.62, 16.1], [0.0, 1.47, 16.1], [2.43, 4.25, 16.28], [5.02, 0.11, 16.28], [0.94, 1.6, 17.47], [0.55, 5.74, 17.47], [2.98, 0.29, 17.58], [4.47, 4.43, 17.58], [1.49, 3.55, 18.68], [0.0, 7.7, 18.68], [3.53, 2.24, 18.78], [3.91, 6.39, 18.78], [2.04, 7.88, 19.98], [5.4, 3.73, 19.98], [4.47, 2.36, 20.15], [2.98, 6.51, 20.15], [5.4, 1.0, 20.33], [2.04, 5.14, 20.33], [3.91, 6.63, 21.52], [3.53, 2.49, 21.52], [5.96, 5.32, 21.63], [1.49, 1.18, 21.63], [4.47, 0.3, 22.72], [2.98, 4.44, 22.72], [0.55, 7.28, 22.83], [0.94, 3.13, 22.83], [5.02, 4.62, 24.02], [2.43, 0.48, 24.02], [1.49, 7.4, 24.2], [0.0, 3.26, 24.2], [2.43, 6.03, 24.37], [5.02, 1.89, 24.37], [0.95, 3.34, 25.56], [0.53, 7.46, 25.55], [3.01, 1.92, 25.8], [4.38, 6.02, 25.9], [1.64, 5.31, 26.62], [5.67, 1.09, 26.63], [3.38, 3.63, 27.3], [4.12, 7.85, 27.57], [1.83, 0.93, 27.84], [5.33, 5.04, 27.85], [4.45, 3.82, 28.65], [2.75, 8.01, 28.5], [5.01, 2.18, 28.61], [2.0, 6.56, 28.49], [3.07, 0.17, 30.09], [3.3, 4.06, 29.85], [5.66, 6.71, 29.24], [1.48, 3.24, 28.48], [0.12, 3.85, 50.92], [0.12, 2.16, 50.49], [0.12, 0.27, 50.53], [0.12, 5.15, 49.52], [3.1, 2.89, 48.9], [4.73, 8.19, 49.13], [1.47, 8.19, 49.13], [1.52, 1.91, 49.16], [1.65, 6.36, 49.21], [4.67, 1.91, 49.16], [4.54, 6.37, 49.21], [0.12, 0.15, 47.76], [3.1, 8.24, 48.04], [3.1, 6.19, 47.97], [0.12, 2.1, 47.68], [0.12, 4.05, 47.65], [3.1, 4.26, 47.64], [3.1, 1.02, 46.32], [0.12, 7.17, 46.24], [1.59, 4.21, 46.31], [4.6, 4.21, 46.3], [4.42, 6.15, 46.32], [4.7, 2.2, 46.29], [1.77, 6.15, 46.32], [1.49, 2.2, 46.29], [3.1, 4.26, 44.98], [0.12, 4.08, 44.98], [0.12, 2.1, 44.85], [3.1, 6.24, 44.84], [3.1, 8.22, 44.71], [0.12, 0.12, 44.71], [0.12, 5.22, 43.38], [3.09, 3.12, 43.37], [4.59, 0.02, 43.37], [1.61, 0.02, 43.37], [1.46, 2.0, 43.38], [1.75, 6.34, 43.37], [4.73, 2.0, 43.38], [4.44, 6.34, 43.37], [0.12, 0.11, 42.04], [3.1, 8.22, 42.04], [3.1, 6.24, 41.91], [0.12, 2.1, 41.9], [0.12, 4.08, 41.77], [3.1, 4.26, 41.77], [3.1, 1.07, 40.44], [0.12, 7.26, 40.43], [1.61, 4.17, 40.44], [4.58, 4.17, 40.44], [4.44, 6.15, 40.44], [4.73, 2.19, 40.44], [1.75, 6.15, 40.44], [1.47, 2.19, 40.44], [3.1, 4.26, 39.1], [0.12, 4.08, 39.1], [0.12, 2.1, 38.97], [3.1, 6.24, 38.96], [3.1, 8.22, 38.83], [0.12, 0.12, 38.83], [0.12, 5.22, 37.5], [3.09, 3.12, 37.49], [4.59, 0.02, 37.5], [1.61, 0.02, 37.5], [1.46, 2.0, 37.5], [1.75, 6.34, 37.5], [4.73, 2.0, 37.5], [4.44, 6.34, 37.5], [0.12, 0.11, 36.16], [3.1, 8.22, 36.16], [3.1, 6.24, 36.03], [0.12, 2.1, 36.02], [0.12, 4.08, 35.89], [3.1, 4.26, 35.89], [3.1, 1.06, 34.56], [0.12, 7.2, 34.6], [1.6, 4.19, 34.57], [4.58, 4.18, 34.56], [4.42, 6.14, 34.55], [4.71, 2.2, 34.59], [1.76, 6.14, 34.56], [1.48, 2.2, 34.58], [3.09, 4.23, 33.21], [0.11, 4.05, 33.23], [0.12, 2.1, 33.17], [3.07, 6.18, 32.96], [3.07, 8.26, 32.9], [0.14, 0.16, 33.06], [0.1, 5.24, 31.65], [3.08, 3.09, 31.65], [4.64, 8.24, 31.78], [1.56, 8.23, 31.68], [1.46, 2.02, 31.62], [1.65, 6.36, 31.71], [4.66, 1.94, 31.73], [4.5, 6.38, 31.71], [0.11, 0.18, 30.4], [5.95, 2.06, 30.36], [5.88, 3.95, 30.06]], "relaxed_positions_A": [[4.48, 4.5, 7.2], [2.94, 0.35, 7.19], [0.47, 3.71, 6.68], [0.99, 7.86, 6.68], [4.94, 1.06, 7.75], [2.48, 5.21, 7.74], [1.5, 3.87, 7.95], [5.93, 8.02, 7.96], [2.47, 2.54, 8.11], [4.96, 6.69, 8.13], [0.83, 8.18, 9.38], [0.65, 4.03, 9.38], [2.88, 6.81, 9.48], [4.54, 2.66, 9.48], [1.51, 1.82, 10.54], [5.94, 5.96, 10.54], [3.53, 0.47, 10.69], [3.92, 4.62, 10.69], [2.04, 6.1, 11.88], [5.4, 1.95, 11.88], [4.47, 0.58, 12.05], [2.98, 4.73, 12.05], [5.4, 7.51, 12.23], [2.04, 3.36, 12.23], [3.91, 4.85, 13.43], [3.53, 0.71, 13.43], [5.96, 3.54, 13.53], [1.49, 7.69, 13.53], [4.47, 6.81, 14.63], [2.98, 2.66, 14.63], [0.55, 5.5, 14.73], [0.94, 1.35, 14.73], [5.02, 2.84, 15.93], [2.43, 6.99, 15.93], [1.49, 5.62, 16.1], [0.0, 1.47, 16.1], [2.43, 4.25, 16.28], [5.02, 0.11, 16.28], [0.94, 1.6, 17.47], [0.55, 5.74, 17.47], [2.98, 0.29, 17.58], [4.47, 4.43, 17.58], [1.49, 3.55, 18.68], [0.0, 7.7, 18.68], [3.53, 2.24, 18.78], [3.91, 6.39, 18.78], [2.04, 7.88, 19.98], [5.4, 3.73, 19.98], [4.47, 2.36, 20.15], [2.98, 6.51, 20.15], [5.4, 1.0, 20.33], [2.04, 5.14, 20.33], [3.91, 6.63, 21.52], [3.53, 2.49, 21.52], [5.96, 5.32, 21.63], [1.49, 1.18, 21.63], [4.47, 0.3, 22.72], [2.98, 4.44, 22.72], [0.55, 7.28, 22.83], [0.94, 3.13, 22.83], [5.02, 4.62, 24.02], [2.43, 0.48, 24.02], [1.49, 7.4, 24.2], [0.0, 3.26, 24.2], [2.43, 6.03, 24.37], [5.02, 1.89, 24.37], [0.95, 3.35, 25.55], [0.52, 7.47, 25.54], [3.01, 1.9, 25.83], [4.39, 6.02, 25.92], [1.63, 5.33, 26.63], [5.7, 1.11, 26.66], [3.38, 3.63, 27.3], [4.12, 7.86, 27.56], [1.84, 0.94, 27.84], [5.33, 5.02, 27.84], [4.45, 3.82, 28.65], [2.76, 8.02, 28.51], [5.01, 2.18, 28.61], [2.01, 6.56, 28.5], [3.08, 0.18, 30.09], [3.28, 4.05, 29.84], [5.66, 6.69, 29.23], [1.47, 3.26, 28.47], [0.12, 3.85, 50.92], [0.12, 2.16, 50.49], [0.12, 0.27, 50.53], [0.12, 5.15, 49.52], [3.1, 2.89, 48.9], [4.73, 8.19, 49.13], [1.47, 8.19, 49.12], [1.52, 1.91, 49.16], [1.65, 6.36, 49.21], [4.67, 1.91, 49.16], [4.54, 6.37, 49.21], [0.12, 0.14, 47.76], [3.1, 8.24, 48.04], [3.1, 6.18, 47.96], [0.12, 2.1, 47.68], [0.12, 4.04, 47.65], [3.1, 4.26, 47.64], [3.1, 1.02, 46.32], [0.12, 7.17, 46.24], [1.59, 4.21, 46.3], [4.6, 4.21, 46.3], [4.42, 6.15, 46.32], [4.7, 2.19, 46.28], [1.77, 6.15, 46.32], [1.49, 2.19, 46.28], [3.1, 4.26, 44.98], [0.12, 4.08, 44.98], [0.12, 2.1, 44.84], [3.1, 6.24, 44.84], [3.1, 8.22, 44.71], [0.12, 0.11, 44.71], [0.12, 5.22, 43.37], [3.1, 3.12, 43.37], [4.59, 0.02, 43.37], [1.61, 0.02, 43.37], [1.46, 2.0, 43.37], [1.75, 6.33, 43.37], [4.73, 2.0, 43.37], [4.45, 6.33, 43.37], [0.12, 0.11, 42.04], [3.1, 8.22, 42.04], [3.1, 6.24, 41.9], [0.12, 2.09, 41.9], [0.12, 4.07, 41.77], [3.1, 4.26, 41.77], [3.1, 1.07, 40.43], [0.12, 7.26, 40.43], [1.61, 4.17, 40.43], [4.58, 4.17, 40.43], [4.44, 6.14, 40.43], [4.73, 2.19, 40.43], [1.75, 6.15, 40.43], [1.47, 2.19, 40.43], [3.1, 4.26, 39.1], [0.12, 4.08, 39.1], [0.12, 2.1, 38.96], [3.1, 6.24, 38.96], [3.1, 8.22, 38.83], [0.12, 0.11, 38.83], [0.12, 5.22, 37.49], [3.1, 3.12, 37.49], [4.59, 0.02, 37.49], [1.61, 0.02, 37.49], [1.46, 2.0, 37.49], [1.75, 6.33, 37.49], [4.73, 2.0, 37.49], [4.45, 6.33, 37.49], [0.12, 0.11, 36.16], [3.1, 8.22, 36.16], [3.1, 6.24, 36.02], [0.12, 2.09, 36.02], [0.12, 4.07, 35.89], [3.1, 4.26, 35.89], [3.1, 1.06, 34.56], [0.12, 7.2, 34.6], [1.61, 4.18, 34.57], [4.58, 4.18, 34.57], [4.42, 6.14, 34.55], [4.71, 2.2, 34.59], [1.76, 6.13, 34.56], [1.48, 2.2, 34.57], [3.09, 4.23, 33.21], [0.11, 4.05, 33.23], [0.12, 2.1, 33.17], [3.07, 6.18, 32.96], [3.07, 8.26, 32.89], [0.14, 0.15, 33.06], [0.1, 5.24, 31.65], [3.09, 3.09, 31.65], [4.64, 8.23, 31.77], [1.56, 8.23, 31.68], [1.45, 2.02, 31.61], [1.65, 6.36, 31.7], [4.66, 1.94, 31.73], [4.5, 6.38, 31.7], [0.1, 0.17, 30.39], [5.95, 2.06, 30.36], [5.85, 3.95, 30.06]], "largest_force_eV_per_A": 0.053}, "notes_on_the_results": {"warnings": ["ZnGa₂O₄'s bare levels, and so the dipole, are those of its partly filled plane, and may be far from a real surface's. So may the line-up, where the crystals hardly bond.", "The joined cell has rearranged, moving an atom of Ag in Ag₂SeO₄ by 1.3 Å, and another search could end elsewhere."]}, "run_times": ["structure search with the learned potential PET-MAD and D3 (182 atoms): 735 s on 16 vCPUs (AMD EPYC).", "r²SCAN+rVV10 potentials and edges of a bulk crystal in our DFT code, 2 runs (14 atoms): 4 to 7 s each on 16 vCPUs (AMD EPYC).", "HSE06 band edges of a bulk crystal in our DFT code, 2 runs (14 atoms): 18 to 20 s each on 16 vCPUs (AMD EPYC, Intel Xeon).", "r²SCAN+rVV10 relaxation of a slab in our DFT code, 3 runs (84 to 182 atoms): 67 to 762 s each on 16 vCPUs (AMD EPYC, Intel Xeon).", "r²SCAN+rVV10 single point of a slab in our DFT code, 3 runs (84 to 182 atoms): 60 to 404 s each on 16 vCPUs (AMD EPYC, Intel Xeon)."]}